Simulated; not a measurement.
{"material": "Fd-3m Si(110) on P4₂/mnm SnO₂(110)", "family": "junctions of semiconductors and insulators", "design": {"substrate": "SnO2", "film": "Si", "fit": 1}, "method": "One abrupt interface between two stoichiometric slabs in vacuum, at 0 K, with the film strained to the substrate. Indices are on the axes of each space group's standard setting. Each crystal was relaxed beforehand in r²SCAN+rVV10 in VASP. The learned potential PET-MAD ranked its faces and endings, and with D3 chose the arrangement, and but for magnetic metals and some other magnets set the film's thinning and inner displacements and each slab's far face, which DFT holds as they are. r²SCAN+rVV10 in our DFT code (PAW, 480 eV, dipole correction) relaxed up to 6 Å on each side of the interface, and the same atoms of each slab alone, for up to three pairs of endings. The values are those of the pair with the highest work of separation less the cost of its two cuts, which is the potential's less what the bare slabs gain in DFT. Band edges are those of the unstrained bulk crystals in HSE06, plus any spin–orbit shift from r²SCAN in VASP, lined up by the atoms' potentials in each slab's middle, and followed to the interface along any field there.", "check_against_measurements": {"summary": "The valence offsets were compared with published measurements on 103 pairs, whatever face was measured, and the conduction offsets on 40, many of them derived from measured gaps. They were 0.91 and 0.93 eV off (root mean square). Half of the valence offsets were within 0.38 eV, but 19 missed by over 1 eV, and the worst by 3.9 eV. Sorted afterwards, those with a face that is said to be made neutral by a partly filled plane, or with a warning of a field, did no better than predicting no change, and those with a gap of over 6 eV were about 1.2 eV off. The work and the dipole are unchecked. About a fifth of the library was added after this comparison: most of its magnets, ordered alloys and semimetals, every crystal of over 24 atoms, and those with Pr, Nd or a noble gas.", "properties": {"valence offset": {"bar": "missed, with a mean error in a change of 0.92 eV, against a bar of 0.35 and 1.76 for predicting no change", "least_change_taken_as_resolved": "0.95 eV"}, "conduction offset": {"bar": "missed, with a mean error in a change of 0.70 eV, against a bar of 0.35 and 1.42 for predicting no change", "least_change_taken_as_resolved": "0.95 eV"}}}, "known_limit": "Our DFT code often warns that a k-mesh, which is shifted off Γ, lacks the crystal's symmetry. For 107 bulk crystals with that warning, the HSE06 gaps were within 0.1 eV of VASP's. Its effect on the slabs is untested.", "warnings": ["Nothing tests how far the two crystals would react in time, or whether this interface could be grown. Other faces, endings or oxygen contents can give very different values."], "caution": "Some of these results are doubtful; see the notes after them.", "substrate": {"formula": "SnO2", "space_group": "P4_2/mnm", "lattice_lengths_A": [4.752, 4.752, 3.205], "face": "(110)", "cells_in_the_ending": 1, "outer_planes_before_relaxing": "O, Sn₂O₂ at 1.3 Å, O at 2.6 Å", "on_the_relaxed_bare_face": "each element's outermost atom lies at a depth of 0.0 Å for O and 1.2 Å for Sn", "hse06_gap_eV": 2.85, "r2scan_rvv10_gap_without_spin_orbit_coupling_eV": 1.75, "spin_orbit_coupling_included": true, "bare_ionisation_energy_eV": 9.12, "bare_electron_affinity_eV": 6.27}, "film": {"formula": "Si", "space_group": "Fd-3m", "lattice_lengths_A": [5.431, 5.431, 5.431], "face": "(110)", "cells_in_the_ending": 1, "outer_planes_before_relaxing": "Si₂, Si₂ at 1.9 Å", "note": "The lattice lengths are the unstrained crystal's, and the bare levels the strained film's.", "hse06_gap_eV": 1.12, "r2scan_rvv10_gap_without_spin_orbit_coupling_eV": 0.72, "spin_orbit_coupling_included": false, "bare_ionisation_energy_eV": 5.62, "bare_electron_affinity_eV": 4.5}, "fit": "3 cells of Si(110) on 3 of SnO₂(110), with [1-1-2] along [1-10], in 64.6 Å² and 186 atoms; the film is strained by +2.2% and +1.0% in the plane and −0.7% along its normal", "values": {"valence_offset_eV": 2.8, "conduction_offset_eV": 1.06, "work_of_separation_J_per_m2": 2.59, "shortest_distance_across_A": 1.69, "interface_dipole_eV": -0.71, "alignment": "staggered (type II), with the lower conduction edge in SnO₂ and the higher valence edge in Si"}, "standard_errors": {"valence_offset_eV": 0.2, "conduction_offset_eV": 0.2, "interface_dipole_eV": 0.2}, "definitions": {"valence_offset_eV": "The film's valence edge less the substrate's.", "conduction_offset_eV": "The film's conduction edge less the substrate's.", "work_of_separation_J_per_m2": "The energy to part the interface into two relaxed slabs, with the film still strained.", "shortest_distance_across_A": "The shortest distance between an atom of the substrate and one of the film.", "interface_dipole_eV": "How far joining raises the film's levels against the substrate's, from where a common vacuum level puts them.", "standard_errors": "Rough allowances for tied endings, a field in a slab, charge in r²SCAN's bands or a semimetal's gap on the k-mesh. They aren't statistical, and leave out the method's own error."}, "search": ["the learned potential PET-MAD, with D3's dispersion, relaxed 32 placings, and has a work of separation of 2.56 J/m² for this one", "SnO₂ ends, before relaxing and in one cell of its face, in O, Sn₂O₂ at 1.3 Å, O at 2.6 Å", "Si ends, before relaxing and in one cell of its face, in Si₂, Si₂ at 1.9 Å", "the far face of Si, away from the interface, is capped with hydrogen, which the count of atoms includes"], "other_endings": [], "bonding": "shortest distance across 1.69 Å (Si–O, the film's atom first); contacts within 1.17 times their covalent radii and 0.7 Å of both atoms' shortest: Si–O 4.6 per nm² at 1.69–1.73 Å, Si–Sn 4.6 per nm² at 2.65–2.88 Å", "structure": {"cell_A": [[0.0, 6.72, 0.0], [-9.614, 0.0, 0.0], [0.0, 0.0, 56.0]], "symbols": "O Sn Sn O O O O Sn Sn O O O O Sn Sn O O O O Sn Sn O O O O Sn Sn O O O O Sn Sn O O O O Sn Sn O O O O Sn Sn O O O O Sn Sn O O O O Sn Sn O O O O Sn Sn O O O O Sn Sn O O O O Sn Sn O O O O Sn Sn O O O O Sn Sn O O O O Sn Sn O O O O Sn Sn O O O O Sn Sn O O O Si Si Si Si Si Si Si Si Si Si Si Si Si Si Si Si Si Si Si Si Si Si Si Si H H Si Si Si Si Si Si Si Si Si Si Si Si Si Si Si Si Si Si Si Si Si Si Si Si H H Si Si Si Si Si Si Si Si Si Si Si Si Si Si Si Si Si Si Si Si Si Si Si Si H H", "substrate_atoms": 108, "positions_from_the_learned_potential_A": [[-6.41, 0.0, 6.52], [-6.41, 3.36, 7.96], [-4.81, 6.72, 7.69], [-4.81, 2.11, 7.69], [-4.81, 4.6, 7.69], [-6.41, 6.72, 9.13], [-6.41, 3.36, 9.95], [-6.41, 6.72, 11.18], [-4.81, 3.36, 11.27], [-4.81, 5.4, 11.23], [-4.81, 1.31, 11.23], [-6.41, 3.36, 12.53], [-6.41, 0.0, 13.27], [-6.41, 3.36, 14.58], [-4.81, 0.0, 14.58], [-4.81, 2.05, 14.58], [-4.81, 4.67, 14.58], [-6.41, 0.0, 15.89], [-6.41, 3.36, 16.63], [-6.41, 0.0, 17.94], [-4.81, 3.36, 17.94], [-4.81, 5.41, 17.94], [-4.81, 1.31, 17.94], [-6.41, 3.36, 19.25], [-6.41, 0.0, 19.99], [-6.41, 3.35, 21.26], [-4.81, 6.72, 21.31], [-4.81, 2.06, 21.32], [-4.82, 4.66, 21.32], [-6.42, 0.04, 22.63], [-6.41, 3.31, 23.36], [-6.42, 0.09, 24.67], [-4.8, 3.35, 24.56], [-4.86, 5.38, 24.53], [-4.77, 1.32, 24.68], [-6.29, 3.68, 26.08], [-3.21, 0.0, 6.52], [-3.21, 3.36, 7.96], [-1.6, 6.72, 7.69], [-1.6, 2.11, 7.69], [-1.6, 4.6, 7.69], [-3.2, 6.72, 9.13], [-3.21, 3.36, 9.95], [-3.2, 6.72, 11.18], [-1.6, 3.36, 11.27], [-1.6, 5.4, 11.23], [-1.6, 1.31, 11.23], [-3.2, 3.36, 12.53], [-3.2, 0.0, 13.27], [-3.2, 3.36, 14.58], [-1.6, 0.0, 14.58], [-1.6, 2.05, 14.58], [-1.6, 4.67, 14.58], [-3.2, 0.0, 15.89], [-3.2, 3.36, 16.63], [-3.2, 0.0, 17.94], [-1.6, 3.36, 17.94], [-1.6, 5.41, 17.94], [-1.6, 1.31, 17.94], [-3.2, 3.36, 19.25], [-3.2, 0.0, 19.99], [-3.21, 3.37, 21.24], [-1.6, 0.0, 21.32], [-1.6, 2.07, 21.35], [-1.6, 4.66, 21.32], [-3.21, 6.71, 22.65], [-3.22, 3.37, 23.3], [-3.21, 6.62, 24.74], [-1.59, 3.3, 24.45], [-1.58, 5.32, 24.63], [-1.63, 1.27, 24.64], [-3.15, 3.05, 25.86], [-0.0, 0.0, 6.52], [-0.0, 3.36, 7.96], [-8.01, 6.72, 7.69], [-8.01, 2.11, 7.69], [-8.01, 4.6, 7.69], [-9.61, 6.72, 9.13], [-0.0, 3.36, 9.95], [-0.0, 6.72, 11.18], [-8.01, 3.36, 11.27], [-8.01, 5.4, 11.23], [-8.01, 1.31, 11.23], [0.0, 3.36, 12.53], [0.0, 0.0, 13.27], [0.0, 3.36, 14.58], [-8.01, 0.0, 14.58], [-8.01, 2.05, 14.58], [-8.01, 4.67, 14.58], [0.0, 0.0, 15.89], [0.0, 3.36, 16.63], [0.0, 0.0, 17.94], [-8.01, 3.36, 17.94], [-8.01, 5.41, 17.94], [-8.01, 1.31, 17.94], [0.0, 3.36, 19.25], [0.0, 0.0, 19.99], [-9.61, 3.37, 21.25], [-8.01, 0.0, 21.3], [-8.01, 2.06, 21.3], [-8.0, 4.66, 21.33], [-9.61, 6.72, 22.64], [-9.57, 3.38, 23.31], [-0.01, 6.7, 24.7], [-7.99, 3.42, 24.6], [-8.0, 5.42, 24.63], [-8.04, 1.41, 24.59], [-0.02, 3.4, 25.93], [-0.43, 6.15, 48.24], [-2.8, 6.19, 48.24], [-0.43, 2.8, 46.36], [-9.22, 0.58, 46.36], [-0.42, 6.16, 44.47], [-2.81, 6.18, 44.47], [-0.42, 2.8, 42.57], [-9.22, 0.57, 42.57], [-0.42, 6.16, 40.66], [-2.81, 6.17, 40.66], [-0.42, 2.8, 38.75], [-9.22, 0.57, 38.75], [-0.42, 6.16, 36.84], [-2.81, 6.17, 36.84], [-0.42, 2.8, 34.94], [-9.22, 0.57, 34.94], [-0.42, 6.16, 33.03], [-2.81, 6.17, 33.03], [-0.43, 2.79, 31.13], [-9.21, 0.56, 31.12], [-0.44, 6.14, 29.23], [-2.81, 6.35, 29.31], [-0.39, 2.73, 27.43], [-9.25, 0.45, 27.3], [-9.57, 0.12, 49.48], [-3.27, 5.5, 49.48], [-3.64, 1.67, 48.24], [-6.0, 1.71, 48.24], [-3.63, 5.04, 46.36], [-2.81, 2.82, 46.36], [-3.63, 1.68, 44.47], [-6.02, 1.69, 44.47], [-3.63, 5.04, 42.57], [-2.81, 2.81, 42.57], [-3.63, 1.68, 40.66], [-6.01, 1.69, 40.66], [-3.63, 5.04, 38.75], [-2.81, 2.81, 38.75], [-3.63, 1.68, 36.84], [-6.01, 1.69, 36.84], [-3.63, 5.04, 34.94], [-2.81, 2.81, 34.94], [-3.63, 1.68, 33.03], [-6.01, 1.69, 33.03], [-3.64, 5.1, 31.13], [-2.82, 2.87, 31.13], [-3.65, 1.82, 29.19], [-6.02, 1.54, 29.13], [-3.61, 5.44, 27.36], [-2.74, 3.24, 27.48], [-3.16, 2.36, 49.48], [-6.48, 1.02, 49.48], [-6.84, 3.91, 48.24], [-9.21, 3.95, 48.24], [-6.83, 0.56, 46.36], [-6.01, 5.06, 46.36], [-6.83, 3.92, 44.47], [-9.22, 3.93, 44.47], [-6.83, 0.56, 42.57], [-6.01, 5.05, 42.57], [-6.83, 3.92, 40.66], [-9.22, 3.93, 40.66], [-6.83, 0.56, 38.75], [-6.01, 5.05, 38.75], [-6.83, 3.92, 36.84], [-9.22, 3.93, 36.84], [-6.83, 0.56, 34.94], [-6.01, 5.05, 34.94], [-6.83, 3.92, 33.03], [-9.22, 3.93, 33.03], [-6.82, 0.52, 31.11], [-6.01, 5.01, 31.12], [-6.81, 3.76, 29.27], [-9.18, 3.93, 29.26], [-6.89, 0.22, 27.3], [-5.94, 4.76, 27.36], [-6.37, 4.6, 49.48], [-0.07, 3.26, 49.48]], "relaxed_positions_A": [[-6.41, 0.0, 6.52], [-6.41, 3.36, 7.96], [-4.81, 6.72, 7.69], [-4.81, 2.11, 7.69], [-4.81, 4.6, 7.69], [-6.41, 6.72, 9.13], [-6.41, 3.36, 9.95], [-6.41, 6.72, 11.18], [-4.81, 3.36, 11.27], [-4.81, 5.4, 11.23], [-4.81, 1.31, 11.23], [-6.41, 3.36, 12.53], [-6.41, 0.0, 13.27], [-6.41, 3.36, 14.58], [-4.81, 0.0, 14.58], [-4.81, 2.05, 14.58], [-4.81, 4.67, 14.58], [-6.41, 0.0, 15.89], [-6.41, 3.36, 16.63], [-6.41, 0.0, 17.94], [-4.81, 3.36, 17.94], [-4.81, 5.41, 17.94], [-4.81, 1.31, 17.94], [-6.41, 3.36, 19.25], [-6.41, 0.0, 19.99], [-6.41, 3.35, 21.28], [-4.8, 6.72, 21.33], [-4.8, 2.06, 21.3], [-4.82, 4.66, 21.3], [-6.42, 0.04, 22.62], [-6.41, 3.31, 23.35], [-6.42, 0.1, 24.68], [-4.8, 3.35, 24.57], [-4.86, 5.38, 24.52], [-4.77, 1.33, 24.65], [-6.31, 3.67, 26.08], [-3.21, 0.0, 6.52], [-3.21, 3.36, 7.96], [-1.6, 6.72, 7.69], [-1.6, 2.11, 7.69], [-1.6, 4.6, 7.69], [-3.2, 6.72, 9.13], [-3.21, 3.36, 9.95], [-3.2, 6.72, 11.18], [-1.6, 3.36, 11.27], [-1.6, 5.4, 11.23], [-1.6, 1.31, 11.23], [-3.2, 3.36, 12.53], [-3.2, 0.0, 13.27], [-3.2, 3.36, 14.58], [-1.6, 0.0, 14.58], [-1.6, 2.05, 14.58], [-1.6, 4.67, 14.58], [-3.2, 0.0, 15.89], [-3.2, 3.36, 16.63], [-3.2, 0.0, 17.94], [-1.6, 3.36, 17.94], [-1.6, 5.41, 17.94], [-1.6, 1.31, 17.94], [-3.2, 3.36, 19.25], [-3.2, 0.0, 19.99], [-3.21, 3.37, 21.26], [-1.61, 0.0, 21.34], [-1.6, 2.06, 21.33], [-1.6, 4.66, 21.29], [-3.21, 6.7, 22.65], [-3.22, 3.38, 23.29], [-3.22, 6.62, 24.78], [-1.59, 3.3, 24.46], [-1.59, 5.32, 24.62], [-1.63, 1.27, 24.62], [-3.15, 3.05, 25.85], [-0.0, 0.0, 6.52], [-0.0, 3.36, 7.96], [-8.01, 6.72, 7.69], [-8.01, 2.11, 7.69], [-8.01, 4.6, 7.69], [-9.61, 6.72, 9.13], [-0.0, 3.36, 9.95], [-0.0, 6.72, 11.18], [-8.01, 3.36, 11.27], [-8.01, 5.4, 11.23], [-8.01, 1.31, 11.23], [0.0, 3.36, 12.53], [0.0, 0.0, 13.27], [0.0, 3.36, 14.58], [-8.01, 0.0, 14.58], [-8.01, 2.05, 14.58], [-8.01, 4.67, 14.58], [0.0, 0.0, 15.89], [0.0, 3.36, 16.63], [0.0, 0.0, 17.94], [-8.01, 3.36, 17.94], [-8.01, 5.41, 17.94], [-8.01, 1.31, 17.94], [0.0, 3.36, 19.25], [0.0, 0.0, 19.99], [-9.61, 3.37, 21.26], [-8.02, 0.0, 21.31], [-8.01, 2.06, 21.28], [-8.0, 4.67, 21.31], [-9.61, 6.71, 22.64], [-9.57, 3.38, 23.3], [-0.01, 6.7, 24.74], [-7.99, 3.42, 24.61], [-8.0, 5.42, 24.6], [-8.05, 1.42, 24.55], [-0.02, 3.4, 25.94], [-0.43, 6.15, 48.25], [-2.79, 6.18, 48.25], [-0.42, 2.8, 46.37], [-9.21, 0.57, 46.37], [-0.42, 6.16, 44.48], [-2.8, 6.17, 44.48], [-0.41, 2.8, 42.58], [-9.21, 0.57, 42.58], [-0.41, 6.16, 40.67], [-2.8, 6.17, 40.67], [-0.41, 2.8, 38.76], [-9.21, 0.57, 38.76], [-0.41, 6.16, 36.85], [-2.8, 6.17, 36.85], [-0.41, 2.8, 34.95], [-9.21, 0.57, 34.95], [-0.41, 6.16, 33.04], [-2.8, 6.17, 33.04], [-0.42, 2.78, 31.14], [-9.2, 0.55, 31.12], [-0.44, 6.13, 29.24], [-2.81, 6.35, 29.32], [-0.39, 2.73, 27.44], [-9.24, 0.47, 27.32], [-9.57, 0.11, 49.49], [-3.26, 5.5, 49.49], [-3.63, 1.67, 48.25], [-5.99, 1.7, 48.25], [-3.62, 5.04, 46.37], [-2.8, 2.81, 46.37], [-3.62, 1.68, 44.48], [-6.01, 1.69, 44.48], [-3.62, 5.04, 42.58], [-2.8, 2.81, 42.58], [-3.62, 1.68, 40.67], [-6.01, 1.69, 40.67], [-3.62, 5.04, 38.76], [-2.8, 2.81, 38.76], [-3.62, 1.68, 36.85], [-6.01, 1.69, 36.85], [-3.62, 5.04, 34.95], [-2.8, 2.81, 34.95], [-3.62, 1.68, 33.04], [-6.01, 1.69, 33.04], [-3.63, 5.09, 31.14], [-2.81, 2.87, 31.14], [-3.64, 1.82, 29.2], [-6.0, 1.53, 29.14], [-3.63, 5.43, 27.38], [-2.75, 3.24, 27.48], [-3.16, 2.35, 49.49], [-6.47, 1.02, 49.49], [-6.84, 3.91, 48.25], [-9.2, 3.94, 48.25], [-6.83, 0.56, 46.37], [-6.0, 5.05, 46.37], [-6.83, 3.92, 44.48], [-9.21, 3.93, 44.48], [-6.82, 0.56, 42.58], [-6.01, 5.05, 42.58], [-6.82, 3.92, 40.67], [-9.21, 3.93, 40.67], [-6.82, 0.56, 38.76], [-6.01, 5.05, 38.76], [-6.82, 3.92, 36.85], [-9.21, 3.93, 36.85], [-6.82, 0.56, 34.95], [-6.01, 5.05, 34.95], [-6.82, 3.92, 33.04], [-9.21, 3.93, 33.04], [-6.81, 0.51, 31.11], [-6.0, 5.0, 31.13], [-6.8, 3.75, 29.28], [-9.17, 3.92, 29.26], [-6.88, 0.23, 27.3], [-5.97, 4.77, 27.37], [-6.36, 4.59, 49.49], [-0.06, 3.26, 49.49]], "largest_force_eV_per_A": 0.078}, "notes_on_the_results": {"warnings": ["Alone, the slab of Si has states deep in its gap, as a face that isn't fully reconstructed does. Its bare levels, the dipole and the work may therefore be far from a real surface's, and so may the line-up where the crystals hardly bond.", "In r²SCAN's narrower gaps the two crystals' bands overlap, so charge that passes between them may make the offsets too small."]}, "run_times": ["structure search with the learned potential PET-MAD and D3 (186 atoms): 522 s on 16 vCPUs (AMD EPYC).", "r²SCAN+rVV10 potentials and edges of a bulk crystal in our DFT code, 2 runs (2 to 6 atoms): 5 to 6 s each on 16 vCPUs (Intel Xeon).", "HSE06 band edges of a bulk crystal in our DFT code, 2 runs (2 to 6 atoms): 5 to 6 s each on 16 vCPUs (AMD EPYC, Intel Xeon).", "r²SCAN+rVV10 relaxation of a slab in our DFT code, 3 runs (78 to 186 atoms): 58 to 471 s each on 16 vCPUs (AMD EPYC).", "r²SCAN+rVV10 single point of a slab in our DFT code, 3 runs (78 to 186 atoms): 33 to 238 s each on 16 vCPUs (AMD EPYC, Intel Xeon)."]}